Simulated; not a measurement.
{"reaction": "IrH(PF3)3 + SiH2Cl2 → IrH2(SiHCl2)(PF3)3", "what": "Oxidative addition in the gas: the metal inserts into the Si–H bond of SiH2Cl2.", "about": "One reaction of two uncharged molecules in the gas. The first is a precursor for atomic layer or chemical vapour deposition, a fragment of one or the product of its earlier exchanges, and the other a co-reactant, etchant, by-product or radical that it may meet. Such reactions run where doses overlap, and are only analogues of those on a surface. The reaction was listed by rule, so the same pair may react faster in another way, and its molecules may never have been made. Each is taken as a monomer, though some, such as BH3 and many of Al's, dimerise. Formulas show which atoms are joined, and no multiple bonds.", "method": {"program": "PySCF 2.15.1, in Gaussian basis sets with density fitting. Elements beyond Kr have scalar-relativistic core potentials, and lighter ones no relativity.", "search": "The learned potential OrbMol-v2 searched each molecule's shapes, conformers and spins. It sought the path from random guesses with the bonds half made, and by drawing the free molecules together, and followed each saddle down on both sides. Isomers of one complex are taken to interconvert freely.", "structures": "The lowest few forms of each molecule and the lowest path's saddles were relaxed in ωB97X-D3(BJ), in def2-TZVP with def2-SVP on C and H. So were that path's intermediates, and the reactants' complex and the deepest one where the potential binds them by over 34 kJ/mol, in one whole spin. That functional also gave the harmonic vibrations (by finite differences), the dipoles, the Mayer bond orders and the Hirshfeld charges, whose free atoms are spherical, spin-restricted Hartree–Fock ones.", "energies": "Single points on those structures in def2-TZVPD, with no counterpoise correction. ωB97M-V is the main method, and each molecule has the spin that is lowest in it. Open shells are unrestricted, and so is a singlet saddle, pair's complex or molecule with a partly filled d shell, where ωB97X-D3(BJ) finds that lower. Those states were tested for stability only in that functional, from which the others start. The d⁰ molecules of Cr, Ru and Os were tested too, unless a doubt says otherwise, but are taken as open shells only where all four functionals prefer that by 8 kJ/mol or more, since exact exchange favours it. Other singlet molecules are restricted and untested. r²SCAN has no exact exchange, and usually puts barriers too low. Spin–orbit coupling is left out, but for the levels of free O, OH and halogen atoms, which are from separate first-order PBE0 runs in our DFT code.", "thermal_terms": "Ideal gases at 1 bar, of rigid rotors with unscaled harmonic vibrations, each in one conformer. The entropy of modes under about 100 cm⁻¹ is damped by Grimme's formula. All the methods share these terms.", "rates": "Transition-state theory from the free reactants over each saddle, with Eckart's tunnelling. That is in series with their meeting, as hard spheres 5 Å across, and with the products' parting, by detailed balance with such a meeting (or for a single product, with its falling apart at kT/h). They're forward rates, in the limit of high pressure, with any complex in a steady state. An error of 10 kJ/mol changes one eightfold at 300 °C. The shared entropies' error can be tenfold too, and isn't in the spread."}, "known_errors": ["Against measurements on small molecules, ωB97M-V missed three of our five marks. Its reaction enthalpies are off by 7 kJ/mol on average (8%) in 27 cases with no transition metal, which passed, and by 20 (24%) in 14 with one, which missed. Its 16 rates of abstraction are off threefold on average, which passed. Its 12 other rates are off twentyfold, and their changes between like cases by 106%, which missed. The worst are its only two of transition metals: Ti(NMe2)4 with NH3 is ten million times too slow, for no known reason, and Fe(CO)4 with H2, which changes spin, 20,000 times too fast. Its 20 activation energies are off by 7 kJ/mol (42%), which missed. In that order CCSD(T), which lacks that Ti case, is off by 6%, 16%, elevenfold, eightfold and 21%. Four more cases have no calculated rate. Nearly all the rates are of silanes and germanes, and none is of Mo, W, Ru, Rh or Ir, nor of an exchange between centres, a silylation, an addition to an oxo or a transfer of O.", "In 47 random cases with a rate, most of them small, a separate search from other random starts gave one over ten times higher in 1 (2%), by 300,000 times, and over ten times lower in 2.", "DFT refines only the potential's lowest saddle for a stage, unless that fails. "], "molecules": {"IrH(PF3)3": {"spin": "singlet", "charges_e": ["Ir -0.23"], "dipole_D": 0.33, "symmetry_number": 1}, "SiH2Cl2": {"spin": "singlet", "reacting_bonds": ["Si–H 1.47 Å, order 0.94"], "charges_e": ["Si +0.35"], "dipole_D": 1.23, "symmetry_number": 2}, "IrH2(SiHCl2)(PF3)3": {"spin": "singlet", "reacting_bonds": ["Ir–Si 2.37 Å, order 0.76", "Ir–H 1.62 Å, order 0.74"], "charges_e": ["Ir -0.19"], "dipole_D": 3.45, "symmetry_number": 1}}, "the_parted_bond_in_the_product": "Si–H 2.62 Å, order 0.10", "reaction_enthalpy_at_298_K_kJ_mol": {"ωB97M-V": -176.2, "PW6B95-D3(BJ)": -155.8, "PBE0-D3(BJ)": -175.0, "r²SCAN-D4": -168.7, "range": "20.4 kJ/mol, 12% of their mean size", "signs": "agree"}, "of_which_zero_point_kJ_mol": 7.2, "reaction_entropy_at_298_K_J_mol_K": -194.5, "ωB97M-V_reaction_free_energy_at_1_bar_kJ_mol": {"100 °C": -103.0, "200 °C": -82.6, "300 °C": -62.4, "400 °C": -42.3}, "paths": [{"whole_spin": "singlet", "tries": 64, "path": "The lowest found. A lower one may exist.", "stages": [{"no_barrier": "On the potential the free reactants can fall together into the product with no barrier. ωB97X-D3(BJ) single points at 26 places on that approach, from +5 to -206 kJ/mol over those molecules in their lowest spins, show none over 4 kJ/mol, though one between two of them wouldn't show, and that functional and basis tend to bind more than ωB97M-V does."}]}], "rates": {"no_saddle": "The methods enter only by the reaction's free energy, so their agreement says nothing of the rate's error.", "°C": [100, 200, 300, 400], "log10_rate_constant_cm3_per_molecule_and_s": {"hard spheres": [-9.6, -9.6, -9.5, -9.5]}, "ωB97M-V_log10_chance_per_collision": [0.0, 0.0, 0.0, 0.0], "ωB97M-V_limited_at_300_°C_by": "the reactants' meeting, so this is only a ceiling, and the need to line up can make the real rate far lower"}, "doubts": ["A single product has to lose its energy in collisions, so at a reactor's low pressure the rate can be far lower, or the product may fall apart in another way."], "run_times": ["search over shapes, conformers and spins, with the learned potential OrbMol-v2, 3 runs (5 to 19 atoms): 13 to 138 s each on 4 vCPUs (AMD EPYC, Intel Xeon).", "ωB97X-D3(BJ) relaxations and vibrations, and single points in four functionals, in PySCF, 2 runs (14 to 19 atoms): 2,361 to 7,862 s each on 32 vCPUs (AMD EPYC).", "ωB97X-D3(BJ) relaxations and vibrations, and single points in four functionals, in PySCF (5 atoms): 66 s on 4 vCPUs (AMD EPYC).", "search for a reaction's path, with the learned potential OrbMol-v2 (19 atoms): 298 s on 16 vCPUs (Intel Xeon).", "ωB97X-D3(BJ) single points along a path, in PySCF (19 atoms): 3,479 s on 32 vCPUs (AMD EPYC)."]}